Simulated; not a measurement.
{"series": "Wet etching by F⁻ with NH₄⁺, with 3 further water molecules: Si–CH₃, with OH or F on the centre", "what_changes": "the number of F groups on the centre", "about": "These values are gathered from the members' own records, and the series may have further members that aren't given here. A pair of members is compared in the methods that have both. The methods disagree on it if two put it in opposite orders, each by more than any stated margin, and it's otherwise too close to tell if one is within that margin. Signs are counted likewise. A percentage is null where the mean size is within the margin. Agreement between methods doesn't show that they're right.", "quantities": [{"quantity": "the free-energy barrier at 25 °C, in kJ/mol, as the largest rise from the separate reactants, their complex or an intermediate", "methods_and_checks": ["Each cluster is a free molecule, whose name gives the bond that breaks after a dash, or as atoms 1 and 2 of its SMILES, and one step's rate isn't a film's etch rate. The functionals' values are def2-TZVPD single points by PySCF 2.15.1, in SMD water unless another continuum is named, on B3LYP-D4's structures, which a learned potential proposed, and with B3LYP-D4's vibrations. Any CCSD(T) is Psi4 1.11's DLPNO, with MP2's correction to the basis limit and ωB97M-V's solvation. The separate reactants are the cluster alone, and the etchant with its waters, each at 1 mol/L but for water, which is pure. Every method's barrier is along the path whose top is the lowest found by ωB97M-V, though it may start from a minimum beside that path, and every method's highest free energy is on that same path, which needn't be the lowest by the other methods. These calculations missed their check against measurements. ωB97M-V's barriers are 13 kJ/mol (17%) off on average for molecules in water, and order 49 of 53 clearly different pairs rightly, but its differences are about as far off as the measured ones are large. Against films' etch rates it's 27 kJ/mol (30%) off for Si, Ge and their compounds, and 44 (54%) too low for metals' oxides. It orders only 24 of 35 clear pairs of films rightly, and wrongly makes nitride faster than silica in dilute HF, and Ge slower than Si in H₂O₂.", "The etchant's parts start together, and the cost of bringing them together from a dilute bath is left out."], "members": [{"member": "Si(OH)₃–CH₃", "note": "Associative. Its zero leaves out the coming together of F⁻ and NH₄⁺ from a dilute bath, whose free energy is −6 kJ/mol by ωB97M-V at 1 mol/L, from three waters round each.", "ωB97M-V": 176.0, "PBE0-D3(BJ)": 171.0, "r²SCAN-D4": 159.3, "LC-ωPBE-D3(BJ)": 188.7, "CCSD(T)": 180.6, "ωB97M-V in C-PCM": 167.5}, {"member": "Si(OH)₂F–CH₃", "note": "Associative. Its zero leaves out the coming together of F⁻ and NH₄⁺ from a dilute bath, whose free energy is −6 kJ/mol by ωB97M-V at 1 mol/L, from three waters round each.", "ωB97M-V": 181.0, "PBE0-D3(BJ)": 174.1, "r²SCAN-D4": 163.7, "LC-ωPBE-D3(BJ)": 193.8, "CCSD(T)": 186.3, "ωB97M-V in C-PCM": 170.8}, {"member": "Si(OH)F₂–CH₃", "note": "Associative. Its zero leaves out the coming together of F⁻ and NH₄⁺ from a dilute bath, whose free energy is −6 kJ/mol by ωB97M-V at 1 mol/L, from three waters round each.", "ωB97M-V": 161.8, "PBE0-D3(BJ)": 162.4, "r²SCAN-D4": 145.0, "LC-ωPBE-D3(BJ)": 167.6, "CCSD(T)": 173.7, "ωB97M-V in C-PCM": 154.7}, {"member": "SiF₃–CH₃", "note": "Associative. Its zero leaves out the coming together of F⁻ and NH₄⁺ from a dilute bath, whose free energy is −6 kJ/mol by ωB97M-V at 1 mol/L, from three waters round each.", "ωB97M-V": 133.1, "PBE0-D3(BJ)": 135.0, "r²SCAN-D4": 118.6, "LC-ωPBE-D3(BJ)": 139.3, "CCSD(T)": 146.8, "ωB97M-V in C-PCM": 128.7}], "agreement": {"margin": 4.0, "all methods": {"on_each_member's_sign": {"agree": 4, "disagree": 0}, "on_each_pair's_order": {"agree": 5, "disagree": 0, "too_close_to_tell": 1}}, "PBE0-D3(BJ) against ωB97M-V": {"on_each_member's_sign": {"agree": 4, "disagree": 0}, "on_each_pair's_order": {"agree": 5, "disagree": 0, "too_close_to_tell": 1}, "mean_difference": -2.35, "mean_absolute_difference_as_percent_of_the_mean_size": 2.2, "mean_absolute_difference_in_changes_between_members_as_percent_of_their_mean_size": 20.3}, "r²SCAN-D4 against ωB97M-V": {"on_each_member's_sign": {"agree": 4, "disagree": 0}, "on_each_pair's_order": {"agree": 6, "disagree": 0}, "mean_difference": -16.3, "mean_absolute_difference_as_percent_of_the_mean_size": 10.0, "mean_absolute_difference_in_changes_between_members_as_percent_of_their_mean_size": 5.4}, "LC-ωPBE-D3(BJ) against ωB97M-V": {"on_each_member's_sign": {"agree": 4, "disagree": 0}, "on_each_pair's_order": {"agree": 6, "disagree": 0}, "mean_difference": 9.38, "mean_absolute_difference_as_percent_of_the_mean_size": 5.8, "mean_absolute_difference_in_changes_between_members_as_percent_of_their_mean_size": 17.4}, "CCSD(T) against ωB97M-V": {"on_each_member's_sign": {"agree": 4, "disagree": 0}, "on_each_pair's_order": {"agree": 6, "disagree": 0}, "mean_difference": 8.88, "mean_absolute_difference_as_percent_of_the_mean_size": 5.4, "mean_absolute_difference_in_changes_between_members_as_percent_of_their_mean_size": 21.5}, "ωB97M-V in C-PCM against ωB97M-V": {"on_each_member's_sign": {"agree": 4, "disagree": 0}, "on_each_pair's_order": {"agree": 5, "disagree": 0, "too_close_to_tell": 1}, "mean_difference": -7.55, "mean_absolute_difference_as_percent_of_the_mean_size": 4.6, "mean_absolute_difference_in_changes_between_members_as_percent_of_their_mean_size": 11.9}}}, {"quantity": "the path's highest free energy above the separate reactants at 25 °C, in kJ/mol", "methods_and_checks": ["Each cluster is a free molecule, whose name gives the bond that breaks after a dash, or as atoms 1 and 2 of its SMILES, and one step's rate isn't a film's etch rate. The functionals' values are def2-TZVPD single points by PySCF 2.15.1, in SMD water unless another continuum is named, on B3LYP-D4's structures, which a learned potential proposed, and with B3LYP-D4's vibrations. Any CCSD(T) is Psi4 1.11's DLPNO, with MP2's correction to the basis limit and ωB97M-V's solvation. The separate reactants are the cluster alone, and the etchant with its waters, each at 1 mol/L but for water, which is pure. Every method's barrier is along the path whose top is the lowest found by ωB97M-V, though it may start from a minimum beside that path, and every method's highest free energy is on that same path, which needn't be the lowest by the other methods. These calculations missed their check against measurements. ωB97M-V's barriers are 13 kJ/mol (17%) off on average for molecules in water, and order 49 of 53 clearly different pairs rightly, but its differences are about as far off as the measured ones are large. Against films' etch rates it's 27 kJ/mol (30%) off for Si, Ge and their compounds, and 44 (54%) too low for metals' oxides. It orders only 24 of 35 clear pairs of films rightly, and wrongly makes nitride faster than silica in dilute HF, and Ge slower than Si in H₂O₂.", "The etchant's parts start together, and the cost of bringing them together from a dilute bath is left out."], "members": [{"member": "Si(OH)₃–CH₃", "ωB97M-V": 176.0, "PBE0-D3(BJ)": 171.0, "r²SCAN-D4": 159.3, "LC-ωPBE-D3(BJ)": 188.7, "CCSD(T)": 180.6, "ωB97M-V in C-PCM": 167.5}, {"member": "Si(OH)₂F–CH₃", "ωB97M-V": 181.0, "PBE0-D3(BJ)": 174.1, "r²SCAN-D4": 163.7, "LC-ωPBE-D3(BJ)": 193.8, "CCSD(T)": 186.3, "ωB97M-V in C-PCM": 170.8}, {"member": "Si(OH)F₂–CH₃", "ωB97M-V": 161.8, "PBE0-D3(BJ)": 162.4, "r²SCAN-D4": 145.0, "LC-ωPBE-D3(BJ)": 167.6, "CCSD(T)": 173.7, "ωB97M-V in C-PCM": 154.7}, {"member": "SiF₃–CH₃", "ωB97M-V": 133.1, "PBE0-D3(BJ)": 135.0, "r²SCAN-D4": 118.6, "LC-ωPBE-D3(BJ)": 139.3, "CCSD(T)": 146.8, "ωB97M-V in C-PCM": 128.7}], "agreement": {"margin": 4.0, "all methods": {"on_each_member's_sign": {"agree": 4, "disagree": 0}, "on_each_pair's_order": {"agree": 5, "disagree": 0, "too_close_to_tell": 1}}, "PBE0-D3(BJ) against ωB97M-V": {"on_each_member's_sign": {"agree": 4, "disagree": 0}, "on_each_pair's_order": {"agree": 5, "disagree": 0, "too_close_to_tell": 1}, "mean_difference": -2.35, "mean_absolute_difference_as_percent_of_the_mean_size": 2.2, "mean_absolute_difference_in_changes_between_members_as_percent_of_their_mean_size": 20.3}, "r²SCAN-D4 against ωB97M-V": {"on_each_member's_sign": {"agree": 4, "disagree": 0}, "on_each_pair's_order": {"agree": 6, "disagree": 0}, "mean_difference": -16.3, "mean_absolute_difference_as_percent_of_the_mean_size": 10.0, "mean_absolute_difference_in_changes_between_members_as_percent_of_their_mean_size": 5.4}, "LC-ωPBE-D3(BJ) against ωB97M-V": {"on_each_member's_sign": {"agree": 4, "disagree": 0}, "on_each_pair's_order": {"agree": 6, "disagree": 0}, "mean_difference": 9.38, "mean_absolute_difference_as_percent_of_the_mean_size": 5.8, "mean_absolute_difference_in_changes_between_members_as_percent_of_their_mean_size": 17.4}, "CCSD(T) against ωB97M-V": {"on_each_member's_sign": {"agree": 4, "disagree": 0}, "on_each_pair's_order": {"agree": 6, "disagree": 0}, "mean_difference": 8.88, "mean_absolute_difference_as_percent_of_the_mean_size": 5.4, "mean_absolute_difference_in_changes_between_members_as_percent_of_their_mean_size": 21.5}, "ωB97M-V in C-PCM against ωB97M-V": {"on_each_member's_sign": {"agree": 4, "disagree": 0}, "on_each_pair's_order": {"agree": 5, "disagree": 0, "too_close_to_tell": 1}, "mean_difference": -7.55, "mean_absolute_difference_as_percent_of_the_mean_size": 4.6, "mean_absolute_difference_in_changes_between_members_as_percent_of_their_mean_size": 11.9}}}]}